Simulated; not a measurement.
{"formula": "CaSc2Pd9", "space_group": "R-3m", "property": "plasma frequency and Fermi velocity", "method": {"name": "r²SCAN", "program": "The DFT code and BoltzTraP2 26.3.1", "known_error": "In our tests on 28 metals, its plasma frequencies missed the measured ones by 13% in the median and were mostly too high, most of all in the magnets Fe and FeSn, at 1.7 and 2.6 times the measured."}, "notes": ["BoltzTraP2 interpolated the bands from 728 irreducible k-points. The sums over the Fermi surface are at 300 K, without spin–orbit coupling. The plasma frequency is Drude's, unscreened. All electrons are taken to have one mean free path λ, which isn't calculated. Correlations that make electrons heavier are left out."], "structure": {"cell": {"a": 5.262, "c": 26.262}, "sites": [["Ca", "3a", 0, 0, 0], ["Sc", "6c", 0, 0, 0.1405], ["Pd", "3b", 0, 0, 0.5], ["Pd", "6c", 0, 0, 0.3335], ["Pd", "18h", 0.1644, 0.8356, 0.2462]], "relaxed_in": "r²SCAN", "starting_structure": "a guess, made by putting other elements into a known structure and scaling its cell"}, "values": {"plasma_frequency_eV": 3.33, "rms_fermi_velocity_1e5_m_per_s": 3.18, "resistivity_times_mean_free_path_1e-16_ohm_m2": 15.6, "lowest_plasma_frequency_eV": 2.45, "highest_plasma_frequency_eV": 3.69, "resistivity_times_mean_free_path_along_best_axis_1e-16_ohm_m2": 13.6, "resistivity_times_mean_free_path_along_worst_axis_1e-16_ohm_m2": 22.2}, "ground_state": {"method": "r²SCAN", "program": "dft", "energy_above_hull_meV_per_atom": 184, "magnetic_order": "none"}, "notes_on_the_results": {"notes": ["The plasma frequency is 3.69 eV in the ab plane and 2.45 along c, with a root mean square of 3.33. On their own k-mesh, these sums have 0.73 states per eV and atom at the Fermi level.", "The resistivity times λ is 13.6 × 10⁻¹⁶ Ω m² in the ab plane and 22.2 along c, with a harmonic mean of 15.6."]}, "run_times": {"this_property": ["r²SCAN single point with band energies (12 atoms, 256 k-points, bands at 48 k-points): 38 s on 4 vCPUs (Intel Xeon).", "r²SCAN single point with band energies, 6 runs (12 atoms, 256 k-points): from 11 s (bands at 132 k-points) to 48 s (bands at 728 k-points) on 16 vCPUs, summing to 2.8 min.", "BoltzTraP2, band interpolation and Boltzmann transport, 4 runs (12 atoms, 8 bands): from 3 s (48 irreducible k-points) to 6 s (728 irreducible k-points) on 4 vCPUs (Intel Xeon), summing to 18 s.", "Together these used 49 vCPU-minutes."]}}